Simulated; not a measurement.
{"series": "Core-level shifts of the host's atoms around a guest on a site of Ga next to Zr on a site of Ga in β-Ga₂O₃", "what_changes": "the guest and the charge, and with them at times the shape or the kind of site", "about": "These values are gathered from the members' own records, and the series may have further members that aren't given here. A pair of members is compared in the methods that have both. The methods disagree on it if two put it in opposite orders, each by more than any stated margin, and it's otherwise too close to tell if one is within that margin. Signs are counted likewise. A percentage is null where the mean size is within the margin. Agreement between methods doesn't show that they're right.", "quantities": [{"quantity": "the O 1s shift of any O that is bonded to H, or else of the defect's own O, or else of the one whose bonds it changes most, or if our count of bonds finds none, of the one within 5.5 Å that has the largest initial-state shift, against its own site in the perfect crystal (or, if it's on none, the mean of the sites), in eV", "methods_and_checks": ["Each is a ΔSCF shift in VASP, with a whole core hole, on r²SCAN's structure in a cell of 170 sites, and is positive for a higher binding energy. A small v is a vacancy. This method missed its lab check: r²SCAN's shifts of hosts' atoms were a mean 56% off those measured for the same bonds at surfaces, at interfaces and in films, mostly too large at charged defects and too small at neutral ones, and its shifts of guests were 89% off. That of Si–H in silicon had the wrong sign, and no metal's line was checked."], "members": [{"member": "Al_Ga–Zr_Ga(+1)", "note": "The O is on or near a site of its own, 1.9 Å from the nearest part of the defect, and has 1 Ga at 1.87 Å, 1 Al at 1.91 Å and 1 Zr at 2.02 Å. The site of Ga that holds Al is of kind 2 of 2, which has 6 O at 1.94 to 2.07 Å in the perfect crystal. The site of Ga that holds Zr is of kind 2 of 2, which has 6 O at 1.94 to 2.07 Å in the perfect crystal.", "r²SCAN": 0.66, "HSE06": 0.68, "PBEsol": 0.63}, {"member": "Be_Ga–Zr_Ga(0)", "note": "The O is on or near a site of its own, 1.7 Å from the nearest part of the defect, and has 1 Be at 1.74 Å, 1 Ga at 1.97 Å and 1 Zr at 1.97 Å. The site of Ga that holds Be is of kind 1 of 2, which has 4 O at 1.84 to 1.87 Å in the perfect crystal. The site of Ga that holds Zr is of kind 2 of 2, which has 6 O at 1.94 to 2.08 Å in the perfect crystal. Another O's initial-state shift in r²SCAN is the other way, +0.28 eV against this one's -0.23.", "r²SCAN": -0.29, "HSE06": -0.29, "PBEsol": -0.28}, {"member": "Ca_Ga–Zr_Ga(0)", "note": "The O is on or near a site of its own, 2.1 Å from the nearest part of the defect, and has 2 Ga at 1.85 to 2.01 Å, 1 Zr at 2.11 Å and 1 Ca at 2.35 Å. The site of Ga that holds Ca is of kind 2 of 2, which has 6 O at 1.94 to 2.07 Å in the perfect crystal. The site of Ga that holds Zr is of kind 2 of 2, which has 6 O at 1.94 to 2.07 Å in the perfect crystal. Another O's initial-state shift in r²SCAN is the other way, +0.29 eV against this one's -0.25.", "r²SCAN": -0.14, "HSE06": -0.11, "PBEsol": -0.15}, {"member": "In_Ga–Zr_Ga(+1)", "note": "The O is on or near a site of its own, 2.1 Å from the nearest part of the defect, and has 2 Ga at 1.88 to 2.12 Å, 1 Zr at 2.13 Å and 1 In at 2.23 Å. The site of Ga that holds In is of kind 2 of 2, which has 6 O at 1.94 to 2.07 Å in the perfect crystal. The site of Ga that holds Zr is of kind 2 of 2, which has 6 O at 1.94 to 2.07 Å in the perfect crystal.", "r²SCAN": 0.36, "HSE06": 0.4, "PBEsol": 0.31}, {"member": "Li_Ga–Zr_Ga(-1)", "note": "The O is on or near a site of its own, 1.9 Å from the nearest part of the defect, and has 1 Ga at 1.81 Å, 1 Zr at 1.94 Å and 1 Li at 2.14 Å. The site of Ga that holds Zr is of kind 2 of 2, which has 6 O at 1.94 to 2.07 Å in the perfect crystal. The site of Ga that holds Li is of kind 2 of 2, which has 6 O at 1.94 to 2.07 Å in the perfect crystal.", "r²SCAN": -0.72, "HSE06": -0.74, "PBEsol": -0.71}, {"member": "Zn_Ga–Zr_Ga(0)", "note": "The O is on or near a site of its own, 2.0 Å from the nearest part of the defect, and has 1 Ga at 1.83 Å, 1 Zr at 1.97 Å and 1 Zn at 2.09 Å. The site of Ga that holds Zn is of kind 2 of 2, which has 6 O at 1.94 to 2.07 Å in the perfect crystal. The site of Ga that holds Zr is of kind 2 of 2, which has 6 O at 1.94 to 2.07 Å in the perfect crystal.", "r²SCAN": -0.06, "HSE06": -0.06, "PBEsol": -0.07}], "agreement": {"margin": 0.1, "all methods": {"on_each_member's_sign": {"agree": 5, "disagree": 0, "too_close_to_tell": 1}, "on_each_pair's_order": {"agree": 14, "disagree": 0, "too_close_to_tell": 1}}, "HSE06 against r²SCAN": {"on_each_member's_sign": {"agree": 5, "disagree": 0, "too_close_to_tell": 1}, "on_each_pair's_order": {"agree": 14, "disagree": 0, "too_close_to_tell": 1}, "mean_difference": 0.0117, "mean_absolute_difference_as_percent_of_the_mean_size": 4.9, "mean_absolute_difference_in_changes_between_members_as_percent_of_their_mean_size": 4.6}, "PBEsol against r²SCAN": {"on_each_member's_sign": {"agree": 5, "disagree": 0, "too_close_to_tell": 1}, "on_each_pair's_order": {"agree": 14, "disagree": 0, "too_close_to_tell": 1}, "mean_difference": -0.0133, "mean_absolute_difference_as_percent_of_the_mean_size": 5.4, "mean_absolute_difference_in_changes_between_members_as_percent_of_their_mean_size": 4.7}}}]}